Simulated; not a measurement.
{"series": "Adsorption of BCl3 on bare oxides, beyond DFT", "what_changes": "the oxide", "about": "These values are gathered from the members' own records, and the series may have further members that aren't given here. A pair of members is compared in the methods that have both. The methods disagree on it if two put it in opposite orders, each by more than any stated margin, and it's otherwise too close to tell if one is within that margin. Signs are counted likewise. A percentage is null where the mean size is within the margin. Agreement between methods doesn't show that they're right.", "quantities": [{"quantity": "adsorption energy, in eV", "methods_and_checks": ["Plane-wave PAW DFT, with one adsorbate in a periodic slab's cell. A learned potential proposed the poses, r²SCAN+rVV10 relaxed the best, and the other functionals took its lowest structure, which they relaxed again on metals and left as it was elsewhere, so another form may be lower in them. Each value is for the lowest structure found in which the adsorbate stays whole, counted from the clean slab and the free adsorbate, and is negative for binding. A member that reacted in every start, or in effect in its lowest structure, is missing. Reactions weren't searched for and no barrier was calculated, so a member with no remark on a lower product may be only metastable too. Members can also differ in their cell, as each one's coverage shows, and unlike surfaces in their slab's thickness and in how fully they're ended. The methods beyond DFT are single points on r²SCAN+rVV10's structures. The RPA takes the whole slab and PBEsol's orbitals, and rSE adds renormalised single excitations. A CCSD(T)-corrected value is RPA+rSE's on the slab, or failing that r²SCAN+rVV10's, plus CCSD(T)'s difference from it on a capped cluster."], "members": [{"member": "bare α-Al₂O₃(0001)", "note": "0.7 per nm²; B bonded to the surface's O at 1.39 Å, with 1 Al–O bond of the slab opened; the search also met a lower product of a reaction, at -2.92 eV in r²SCAN+rVV10; in r²SCAN+rVV10 its class is unchecked against measurements; in RPA+rSE its class is unchecked against measurements", "RPA+rSE": -1.89, "RPA": -1.74, "r²SCAN+rVV10": -2.08, "rev-vdW-DF2": -1.94, "RPBE-D3": -1.8, "HSE06-D3": -2.13, "ωB97M-V": -2.09}, {"member": "bare monoclinic ZrO₂(-111)", "note": "0.8 per nm²; B bonded to the surface's O at 1.37 Å; in r²SCAN+rVV10 its class is unchecked against measurements; in RPA+rSE its class is unchecked against measurements", "RPA+rSE": -2.73, "RPA": -2.64, "r²SCAN+rVV10": -2.87, "rev-vdW-DF2": -2.53, "RPBE-D3": -2.24, "HSE06-D3": -3.08, "ωB97M-V": -3.01}, {"member": "bare monoclinic HfO₂(-111)", "note": "0.8 per nm²; B bonded to the surface's O at 1.37 Å; in r²SCAN+rVV10 its class is unchecked against measurements; in RPA+rSE its class is unchecked against measurements", "RPA+rSE": -2.82, "RPA": -2.72, "r²SCAN+rVV10": -2.95, "rev-vdW-DF2": -2.57, "RPBE-D3": -2.29, "HSE06-D3": -3.12, "ωB97M-V": -3.07}], "agreement": {"margin": 0.05, "all methods": {"on_each_member's_sign": {"agree": 3, "disagree": 0}, "on_each_pair's_order": {"agree": 2, "disagree": 0, "too_close_to_tell": 1}}, "RPA against RPA+rSE": {"on_each_member's_sign": {"agree": 3, "disagree": 0}, "on_each_pair's_order": {"agree": 3, "disagree": 0}, "mean_difference": 0.113, "mean_absolute_difference_as_percent_of_the_mean_size": 4.6, "mean_absolute_difference_in_changes_between_members_as_percent_of_their_mean_size": 6.5}, "r²SCAN+rVV10 against RPA+rSE": {"on_each_member's_sign": {"agree": 3, "disagree": 0}, "on_each_pair's_order": {"agree": 3, "disagree": 0}, "mean_difference": -0.153, "mean_absolute_difference_as_percent_of_the_mean_size": 6.2, "mean_absolute_difference_in_changes_between_members_as_percent_of_their_mean_size": 6.5}, "rev-vdW-DF2 against RPA+rSE": {"on_each_member's_sign": {"agree": 3, "disagree": 0}, "on_each_pair's_order": {"agree": 2, "disagree": 0, "too_close_to_tell": 1}, "mean_difference": 0.133, "mean_absolute_difference_as_percent_of_the_mean_size": 6.7, "mean_absolute_difference_in_changes_between_members_as_percent_of_their_mean_size": 32.3}, "RPBE-D3 against RPA+rSE": {"on_each_member's_sign": {"agree": 3, "disagree": 0}, "on_each_pair's_order": {"agree": 2, "disagree": 0, "too_close_to_tell": 1}, "mean_difference": 0.37, "mean_absolute_difference_as_percent_of_the_mean_size": 14.9, "mean_absolute_difference_in_changes_between_members_as_percent_of_their_mean_size": 47.3}, "HSE06-D3 against RPA+rSE": {"on_each_member's_sign": {"agree": 3, "disagree": 0}, "on_each_pair's_order": {"agree": 2, "disagree": 0, "too_close_to_tell": 1}, "mean_difference": -0.297, "mean_absolute_difference_as_percent_of_the_mean_size": 12.0, "mean_absolute_difference_in_changes_between_members_as_percent_of_their_mean_size": 11.8}, "ωB97M-V against RPA+rSE": {"on_each_member's_sign": {"agree": 3, "disagree": 0}, "on_each_pair's_order": {"agree": 3, "disagree": 0}, "mean_difference": -0.243, "mean_absolute_difference_as_percent_of_the_mean_size": 9.8, "mean_absolute_difference_in_changes_between_members_as_percent_of_their_mean_size": 8.6}}}]}